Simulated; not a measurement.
{"material": "Fm-3m Al(111) on R-3m BaGeF₆(11-20)", "family": "metals on semiconductors and insulators", "design": {"substrate": "BaGeF6", "film": "Al", "fit": 1}, "method": "One abrupt interface between two stoichiometric slabs in vacuum, at 0 K, with the film strained to the substrate. Indices are on the axes of each space group's standard setting. Each crystal was relaxed beforehand in r²SCAN+rVV10 in VASP. The learned potential PET-MAD ranked its faces and endings, and with D3 chose the arrangement, and but for magnetic metals and some other magnets set the film's thinning and inner displacements and each slab's far face, which DFT holds as they are. r²SCAN+rVV10 in our DFT code (PAW, 480 eV, dipole correction) relaxed up to 6 Å on each side of the interface, and the same atoms of each slab alone, for up to three pairs of endings. The values are those of the pair with the highest work of separation less the cost of its two cuts, which is the potential's less what the bare slabs gain in DFT. Band edges are those of the unstrained bulk crystals in HSE06, plus any spin–orbit shift from r²SCAN in VASP, lined up by the atoms' potentials in each slab's middle, and followed to the interface along any field there.", "check_against_measurements": {"summary": "The barriers were compared with published measurements on 249 pairs, whatever face was measured and with a pair's two barriers related by its measured gap, and were 0.45 eV off for electrons and 0.53 for holes (root mean square), with the largest misses on wide gaps. Their differences between two substrates under one metal beat predicting none, though for electrons only narrowly without the gaps of over 5 eV, but those between two metals on one substrate didn't: they were 0.44 eV off against 0.38, though 70% of those measured at 0.2 eV or more had the right sign. The works were compared with those of 62 pairs, mostly from liquid drops on ceramics or glass and then raised by 28% (the median by which the solid metals' calculated surface energies exceed their liquids' measured surface tensions), and were 0.76 J/m² too high on average, most of all on nitrides, SiC and diamond, and their differences were worse than predicting none (1.04 against 0.54 J/m²). The dipole is unchecked. Where two metals' barriers were calculated to differ by 0.65 eV or more, the measured difference was typically a third of that, so a ranking of metals is the calculation's, and may not hold in real contacts. The 25 electron barriers that were calculated at 0.6 eV or less, with 1.5 eV or more for holes, were 0.5 eV too low on average. About a fifth of the library was added after this comparison: most of its magnets, ordered alloys and semimetals, every crystal of over 24 atoms, and those with Pr, Nd or a noble gas. Eleven electron barriers with those metals, seven of them Cr's, were then 0.77 eV off, or 0.43 without Cr on BN, which was 2.2 eV too low. Three more were stopped unfinished.", "properties": {"electron barrier": {"bar": "missed, with an error in a change of substrate of 0.63 eV, against a bar of 0.40 and 1.31 for predicting no change", "least_change_taken_as_resolved": "0.65 eV"}, "hole barrier": {"bar": "missed, with an error in a change of substrate of 0.80 eV, against a bar of 0.40 and 1.71 for predicting no change", "least_change_taken_as_resolved": "0.8 eV"}}, "failed": {"a barrier's change between two metals on one substrate": "an error of 0.44 eV, against a bar of 0.40 and 0.38 for predicting no change", "work of separation": "an error in a change of 1.04 J/m², against a bar of 0.45 and 0.54 for predicting no change"}}, "known_limit": "Against measurements of liquid metals on crystals with a gap, this method's works of separation did worse than predicting no change. They are those of ideal, clean faces, and can be many times the measured ones, above all on diamond, SiC and nitrides.", "warnings": ["Nothing tests how far the two crystals would react in time, or whether this interface could be grown. Other faces, endings or oxygen contents can give very different values."], "substrate": {"formula": "BaGeF6", "space_group": "R-3m", "lattice_lengths_A": [7.271, 7.271, 7.058], "face": "(11-20)", "cells_in_the_ending": 1, "outer_planes_before_relaxing": "F₂, BaGeF₂ at 1.3 Å, F₂ at 2.5 Å", "on_the_relaxed_bare_face": "each element's outermost atom lies at a depth of 0.0 Å for F, 1.2 Å for Ge and 1.4 Å for Ba", "hse06_gap_eV": 8.56, "r2scan_rvv10_gap_without_spin_orbit_coupling_eV": 7.0, "spin_orbit_coupling_included": true, "bare_ionisation_energy_eV": 10.69, "bare_electron_affinity_eV": 2.14}, "film": {"formula": "Al", "space_group": "Fm-3m", "lattice_lengths_A": [3.978, 3.978, 3.978], "face": "(111)", "cells_in_the_ending": 1, "outer_planes_before_relaxing": "Al, Al at 2.3 Å", "note": "The lattice lengths are the unstrained crystal's, and the bare levels the strained film's.", "bare_work_function_eV": 4.04}, "fit": "9 cells of Al(111) on 2 of BaGeF₆(11-20), with [1-21] along [1-10-1], in 59.3 Å² and 134 atoms; the film is strained by −0.5% and −3.4% in the plane and +1.8% along its normal", "values": {"electron_barrier_eV": 1.78, "hole_barrier_eV": 6.78, "work_of_separation_J_per_m2": 0.28, "shortest_distance_across_A": 2.8, "interface_dipole_eV": 0.12}, "standard_errors": {}, "definitions": {"electron_barrier_eV": "The substrate's conduction edge less the Fermi level.", "hole_barrier_eV": "The Fermi level less the substrate's valence edge.", "work_of_separation_J_per_m2": "The energy to part the interface into two relaxed slabs, with the film still strained.", "shortest_distance_across_A": "The shortest distance between an atom of the substrate and one of the film.", "interface_dipole_eV": "How far joining raises the film's levels against the substrate's, from where a common vacuum level puts them."}, "search": ["the learned potential PET-MAD, with D3's dispersion, relaxed 32 placings, and has a work of separation of 0.56 J/m² for this one", "BaGeF₆ ends, before relaxing and in one cell of its face, in F₂, BaGeF₂ at 1.3 Å, F₂ at 2.5 Å"], "other_endings": [], "bonding": "shortest distance across 2.80 Å (Al–F, the film's atom first); contacts within 1.17 times their covalent radii and 0.7 Å of both atoms' shortest: none", "structure": {"cell_A": [[4.812, 0.0, 0.0], [2.089, 12.314, 0.0], [0.0, 0.0, 44.8]], "symbols": "F F Ba Ge F F F F F F Ba Ge F F F F F F Ba Ge F F F F F F Ba Ge F F F F F F Ba Ge F F F F F F Ba Ge F F F F F F Ba Ge F F F F F F Ba Ge F F F F F F Ba Ge F F F F F F Ba Ge F F F F Al Al Al Al Al Al Al Al Al Al Al Al Al Al Al Al Al Al Al Al Al Al Al Al Al Al Al Al Al Al Al Al Al Al Al Al Al Al Al Al Al Al Al Al Al Al Al Al Al Al Al Al Al Al", "substrate_atoms": 80, "positions_from_the_learned_potential_A": [[2.84, 3.78, 6.69], [0.61, 2.37, 6.69], [2.09, 12.31, 8.04], [1.73, 3.07, 7.88], [2.55, 1.45, 7.9], [0.9, 4.7, 7.91], [0.62, 2.46, 9.19], [2.84, 3.69, 9.18], [3.56, 0.59, 10.39], [4.71, 5.57, 10.39], [4.13, 3.08, 11.58], [4.5, 12.31, 11.65], [1.78, 4.51, 11.64], [1.68, 1.64, 11.64], [4.7, 5.57, 12.89], [3.56, 0.59, 12.89], [2.88, 3.67, 14.02], [0.57, 2.49, 14.02], [4.81, 0.0, 15.28], [1.73, 3.08, 15.28], [2.46, 1.43, 15.28], [0.99, 4.73, 15.28], [0.57, 2.49, 16.53], [2.88, 3.67, 16.53], [3.56, 0.59, 17.66], [4.7, 5.57, 17.66], [4.14, 3.07, 18.79], [4.5, 12.31, 18.89], [1.8, 4.52, 18.97], [1.67, 1.63, 18.93], [4.71, 5.54, 20.16], [3.54, 0.6, 20.19], [2.96, 3.62, 21.6], [0.67, 2.44, 21.29], [2.1, 12.31, 22.43], [1.62, 3.08, 22.67], [2.42, 1.47, 22.89], [0.92, 4.74, 22.57], [5.14, 2.52, 23.76], [2.58, 3.82, 24.11], [6.29, 9.94, 6.69], [4.06, 8.53, 6.69], [3.45, 6.15, 8.04], [5.18, 9.23, 7.88], [6.0, 7.61, 7.9], [4.35, 10.86, 7.91], [4.07, 8.62, 9.19], [6.29, 9.85, 9.18], [2.2, 6.74, 10.39], [3.35, 11.73, 10.39], [2.77, 9.23, 11.58], [1.05, 6.16, 11.65], [5.23, 10.67, 11.64], [5.13, 7.8, 11.64], [3.34, 11.73, 12.89], [2.2, 6.74, 12.89], [6.34, 9.82, 14.02], [4.02, 8.65, 14.02], [3.45, 6.16, 15.28], [5.18, 9.24, 15.28], [5.91, 7.59, 15.28], [4.44, 10.88, 15.28], [4.02, 8.65, 16.53], [6.34, 9.82, 16.53], [2.2, 6.74, 17.66], [3.34, 11.73, 17.66], [2.77, 9.24, 18.79], [1.05, 6.15, 18.89], [5.24, 10.68, 18.92], [5.11, 7.79, 18.98], [3.37, 11.7, 20.19], [2.2, 6.76, 20.16], [6.21, 9.88, 21.29], [3.92, 8.7, 21.62], [3.45, 6.16, 22.4], [5.28, 9.23, 22.67], [5.97, 7.57, 22.54], [4.49, 10.84, 22.92], [4.34, 8.48, 24.12], [1.77, 9.77, 23.75], [5.36, 9.51, 38.11], [1.39, 8.16, 35.76], [4.6, 8.19, 33.43], [5.37, 9.56, 31.09], [6.2, 8.2, 28.76], [4.54, 8.24, 26.06], [2.92, 10.88, 38.11], [3.76, 9.53, 35.76], [2.16, 9.56, 33.43], [2.93, 10.92, 31.09], [3.77, 9.55, 28.77], [2.11, 9.56, 26.46], [0.76, 1.31, 38.11], [3.69, 12.27, 35.76], [2.09, 12.29, 33.43], [0.77, 1.35, 31.09], [3.7, 12.3, 28.8], [2.09, 12.31, 26.47], [5.29, 12.25, 38.11], [6.13, 10.9, 35.76], [4.53, 10.92, 33.43], [5.3, 12.29, 31.09], [6.14, 10.93, 28.79], [4.5, 10.95, 26.51], [5.5, 4.04, 38.11], [1.53, 2.69, 35.76], [4.74, 2.72, 33.43], [0.7, 4.08, 31.09], [1.55, 2.75, 28.77], [4.8, 2.74, 26.45], [3.13, 2.67, 38.11], [3.97, 1.32, 35.76], [2.37, 1.35, 33.43], [3.14, 2.72, 31.09], [3.99, 1.37, 28.79], [2.41, 1.36, 26.51], [5.43, 6.78, 38.11], [1.46, 5.43, 35.76], [4.67, 5.45, 33.43], [5.44, 6.82, 31.09], [1.48, 5.46, 28.73], [4.69, 5.48, 26.43], [3.06, 5.41, 38.11], [3.9, 4.06, 35.76], [2.3, 4.08, 33.43], [3.07, 5.45, 31.09], [3.91, 4.1, 28.74], [2.37, 4.07, 26.04], [2.99, 8.15, 38.11], [3.83, 6.8, 35.76], [2.23, 6.82, 33.43], [3.0, 8.19, 31.09], [3.85, 6.84, 28.73], [2.21, 6.83, 26.44]], "relaxed_positions_A": [[2.84, 3.78, 6.69], [0.61, 2.37, 6.69], [2.09, 12.31, 8.04], [1.73, 3.07, 7.88], [2.55, 1.45, 7.9], [0.9, 4.7, 7.91], [0.62, 2.46, 9.19], [2.84, 3.69, 9.18], [3.56, 0.59, 10.39], [4.71, 5.57, 10.39], [4.13, 3.08, 11.58], [4.5, 12.31, 11.65], [1.78, 4.51, 11.64], [1.68, 1.64, 11.64], [4.7, 5.57, 12.89], [3.56, 0.59, 12.89], [2.88, 3.67, 14.02], [0.57, 2.49, 14.02], [4.81, 0.0, 15.28], [1.73, 3.08, 15.28], [2.46, 1.43, 15.28], [0.99, 4.73, 15.28], [0.57, 2.49, 16.53], [2.88, 3.67, 16.53], [3.56, 0.59, 17.66], [4.7, 5.57, 17.66], [4.13, 3.08, 18.93], [4.5, 12.31, 18.9], [1.77, 4.51, 18.91], [1.68, 1.64, 18.9], [4.7, 5.58, 20.16], [3.56, 0.58, 20.16], [2.87, 3.68, 21.32], [0.62, 2.46, 21.27], [2.09, 12.31, 22.52], [1.71, 3.08, 22.58], [2.51, 1.45, 22.63], [0.91, 4.72, 22.54], [5.34, 2.44, 23.74], [2.81, 3.77, 23.81], [6.29, 9.94, 6.69], [4.06, 8.53, 6.69], [3.45, 6.15, 8.04], [5.18, 9.23, 7.88], [6.0, 7.61, 7.9], [4.35, 10.86, 7.91], [4.07, 8.62, 9.19], [6.29, 9.85, 9.18], [2.2, 6.74, 10.39], [3.35, 11.73, 10.39], [2.77, 9.23, 11.58], [1.05, 6.16, 11.65], [5.23, 10.67, 11.64], [5.13, 7.8, 11.64], [3.34, 11.73, 12.89], [2.2, 6.74, 12.89], [6.34, 9.82, 14.02], [4.02, 8.65, 14.02], [3.45, 6.16, 15.28], [5.18, 9.24, 15.28], [5.91, 7.59, 15.28], [4.44, 10.88, 15.28], [4.02, 8.65, 16.53], [6.34, 9.82, 16.53], [2.2, 6.74, 17.66], [3.34, 11.73, 17.66], [2.77, 9.23, 18.93], [1.05, 6.15, 18.9], [5.23, 10.67, 18.89], [5.13, 7.8, 18.91], [3.35, 11.72, 20.17], [2.21, 6.73, 20.15], [6.27, 9.86, 21.26], [4.02, 8.64, 21.34], [3.45, 6.16, 22.52], [5.2, 9.23, 22.58], [5.99, 7.59, 22.53], [4.4, 10.86, 22.64], [4.12, 8.54, 23.82], [1.59, 9.87, 23.74], [5.27, 9.48, 38.26], [1.3, 8.13, 35.91], [4.51, 8.16, 33.57], [5.28, 9.52, 31.24], [6.15, 8.19, 28.92], [4.56, 8.24, 26.58], [2.83, 10.85, 38.26], [3.67, 9.5, 35.91], [2.07, 9.52, 33.57], [2.84, 10.89, 31.24], [3.71, 9.56, 28.92], [2.12, 9.6, 26.58], [0.67, 1.27, 38.26], [3.6, 12.24, 35.91], [2.0, 12.26, 33.57], [0.68, 1.31, 31.24], [3.64, 12.3, 28.91], [2.07, 12.34, 26.6], [5.2, 12.22, 38.26], [6.04, 10.87, 35.91], [4.44, 10.89, 33.57], [5.21, 12.26, 31.24], [6.08, 10.93, 28.92], [4.49, 10.97, 26.59], [5.41, 4.01, 38.26], [1.44, 2.66, 35.91], [4.66, 2.68, 33.57], [0.61, 4.05, 31.24], [1.48, 2.72, 28.92], [4.73, 2.76, 26.58], [3.04, 2.64, 38.26], [3.88, 1.29, 35.91], [2.28, 1.31, 33.57], [3.05, 2.68, 31.24], [3.92, 1.36, 28.92], [2.36, 1.39, 26.59], [5.34, 6.75, 38.26], [1.37, 5.4, 35.91], [4.58, 5.42, 33.57], [5.35, 6.79, 31.24], [1.41, 5.46, 28.9], [4.65, 5.5, 26.57], [2.97, 5.38, 38.26], [3.81, 4.03, 35.91], [2.21, 4.05, 33.57], [2.98, 5.42, 31.24], [3.85, 4.09, 28.91], [2.28, 4.12, 26.58], [2.9, 8.11, 38.26], [3.74, 6.76, 35.91], [2.14, 6.79, 33.57], [2.91, 8.16, 31.24], [3.78, 6.83, 28.9], [2.2, 6.87, 26.57]], "largest_force_eV_per_A": 0.015}, "run_times": ["structure search with the learned potential PET-MAD and D3 (134 atoms): 439 s on 16 vCPUs (AMD EPYC).", "r²SCAN+rVV10 potentials and edges of a bulk crystal in our DFT code (8 atoms): 5 s on 16 vCPUs (AMD EPYC).", "HSE06 band edges of a bulk crystal in our DFT code (8 atoms): 10 s on 16 vCPUs (Intel Xeon).", "r²SCAN+rVV10 relaxation of a slab in our DFT code, 4 runs (54 to 134 atoms): 47 to 797 s each on 16 vCPUs (AMD EPYC, Intel Xeon).", "r²SCAN+rVV10 single point of a slab in our DFT code, 3 runs (54 to 134 atoms): 43 to 300 s each on 16 vCPUs (AMD EPYC)."]}